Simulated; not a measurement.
{"title": "Diffusion of Al through θ-TaN, as an interstitial", "series": ["Al in conducting nitrides, between the sites", "Guests in θ-TaN, between the sites"], "method": "Plane-wave PAW DFT in our DFT code, in a neutral periodic cell of the ideal crystal, of fixed size, at 0 K, with no zero-point energy or spin–orbit coupling. The learned potential PET-OMat-S 1.0 proposed starting structures, and gives none of the values. r²SCAN relaxed them with quicker settings: a 2×2×2 k-mesh, a smearing of 0.2 eV, coarser grids, larger cores for a host's late metals, and plane waves that fade out around 390 eV. r²SCAN's energies are single points at those structures, on a 6×6×6 mesh (interpolated from a coarser one) with that cutoff at 510 eV and a search for lower electronic and magnetic states, and are extrapolated from a smearing of 0.1 eV to none. PBEsol, RPBE and optB86b-vdW gave single points on the coarse mesh, with spin only where r²SCAN has moments and with those structures stretched to each one's own lattice, and take r²SCAN's correction for the mesh. HSE06 did likewise at r²SCAN's lattice, for r²SCAN's lowest form and highest saddle alone, though a hybrid on so coarse a mesh is unreliable in a conductor. Tantalum has 13 valence electrons.", "search": "The potential found 7 forms and tried 54 paths between them. r²SCAN then made 13 relaxations, screened the saddles that could matter by single points, and made 10 climbing-image elastic bands, from bent starts. No saddle's vibrations were calculated. The search lets the guest push out a host atom that stays near, but adds no other defect to the ideal crystal. This is diffusion through the perfect lattice, while in a real film grain boundaries are often much faster.", "definitions": "The migration barrier is the highest saddle of the lowest path found on which the guest can travel without end, over the defect's lowest form. The highest saddle over the guest's own element is the solution energy plus the barrier. The guest comes from face-centred cubic Al. A relaxation volume is by how much the defect would swell the crystal at a fixed shape (which the bulk modulus also assumes), and directions are on the conventional cell's three axes.", "known_errors": "Interstitials' barriers in compounds haven't been checked against measurements. In tests, a final mesh 1.6 times as dense moved 9 barriers by 0.01 eV on average (0.4% of their size, and 0.03 eV at most), and 21 vacancies' formation energies by 0.03 eV on average (1.4% of their size, and 0.13 eV at most). Cells of twice the size moved 14 barriers by 0.09 eV on average (3.0% of their size, and 0.39 eV at most), and 12 vacancies' formation energies by 0.07 eV on average (2.3% of their size, and 0.29 eV at most). VASP in our DFT code's place moved 7 barriers by 0.01 eV on average (0.3% of their size, and 0.02 eV at most), and 4 vacancies' formation energies by 0.01 eV on average (0.3% of their size, and 0.02 eV at most). The search can miss a lower path or form. Of 53 routes that a test searched again, twice as hard and with other potentials, 4 ended with a saddle or a resting form over 0.1 eV lower, and 2 with one that much higher, by up to 23% of the barrier. ", "host": {"name": "θ-TaN", "structure": "WC type", "space_group": "P-6m2 (187)", "r²SCAN lattice constants, Å": [2.936, 2.936, 2.885], "r²SCAN bulk modulus, GPa": 357, "supercell": "128 sites, at least 11.54 Å from their images", "formation energy, eV per atom": {"r²SCAN": -1.33, "PBEsol": -1.33, "RPBE": -0.94, "optB86b-vdW": -1.33}, "r²SCAN mean Bader charges, e": {"Ta": 1.66, "N": -1.66}, "r²SCAN chemical potentials, in eV from the pure elements'": {"Ta-rich": {"Ta": 0.0, "N": -2.65}, "N-rich": {"Ta": -2.65, "N": 0.0}}}, "values": {"migration barrier, eV": {"r²SCAN": 2.75, "PBEsol": 2.71, "RPBE": 2.31, "optB86b-vdW": 2.61, "HSE06": 2.54}, "solution energy, eV": {"r²SCAN": 9.62, "PBEsol": 9.45, "RPBE": 9.28, "optB86b-vdW": 9.29}, "highest saddle over the guest's own element, eV": {"r²SCAN": 12.37, "PBEsol": 12.16, "RPBE": 11.58, "optB86b-vdW": 11.9}, "directions": "That barrier is for travel within the (0 0 1) plane or any equivalent.", "migration barrier in all three dimensions (an upper bound), eV": {"r²SCAN": 4.25, "PBEsol": 4.27, "RPBE": 3.9, "optB86b-vdW": 4.14}, "agreement": "r²SCAN, PBEsol, RPBE and optB86b-vdW put the migration barrier from 2.31 to 2.75 eV, a spread of 16% of r²SCAN's value."}, "rates": {"about": "Each is log₁₀ of a rate in s⁻¹, as ν exp(−E/kT) with that functional's energy. ν is 5.5 THz, the frequency in a sine-shaped well of the limiting hop's r²SCAN height, length and mass. That leaves out the entropy and the number of equivalent hops, which can add two or more decades, and an error of 0.1 eV is 0.75 decades at 400 °C.", "one interstitial's passages over the highest saddle": {"100 °C": {"r²SCAN": -24.3, "PBEsol": -23.9, "RPBE": -18.4, "optB86b-vdW": -22.5}, "400 °C": {"r²SCAN": -7.8, "PBEsol": -7.6, "RPBE": -4.5, "optB86b-vdW": -6.8}, "800 °C": {"r²SCAN": -0.2, "PBEsol": 0.0, "RPBE": 1.9, "optB86b-vdW": 0.5}}}, "the lowest form, in r²SCAN": {"form": "The guest lies off the sites, 1.69 Å from the nearest.", "guest's nearest atoms' distances, Å": {"N": [1.8, 1.8, 1.8]}, "guest's Bader charge, e": 1.54, "guest's Bader volume, Å³": 5.3, "guest's moment, μB": 0.0, "relaxation volume, Å³": 15.0, "atoms around the guest (x y z from it, Å)": "N 0.00 -1.80 0.00; N -1.56 0.90 0.00; N 1.56 0.90 0.00; Ta -1.57 -0.91 -1.54; Ta -1.57 -0.91 1.54; Ta 1.57 -0.91 -1.54; Ta 1.57 -0.91 1.54; Ta 0.00 1.82 -1.54; Ta 0.00 1.82 1.54; N 0.00 -1.71 2.91; N 0.00 -1.71 -2.91; N -1.48 0.86 2.91; N 1.48 0.86 2.91; N -1.48 0.86 -2.91; N 1.48 0.86 -2.91; N -2.95 -1.70 0.00; N 2.95 -1.70 0.00; N 0.00 3.41 0.00"}, "the highest saddle, in r²SCAN": {"on a hop in which": "the guest moves 1.85 Å and an atom of Ta moves 1.41 Å", "guest's nearest atoms' distances, Å": {"N": [1.76, 1.76], "Ta": [2.27]}, "guest's Bader charge, e": 1.82, "guest's Bader volume, Å³": 5.1, "guest's moment, μB": 0.0, "relaxation volume, Å³": 21.9, "atoms around the guest (x y z from it, Å)": "N -1.64 -0.03 0.65; N 1.64 -0.03 0.65; Ta 0.00 1.17 -1.94; Ta 0.00 0.95 2.10; Ta 1.52 -1.75 -1.00; Ta -1.52 -1.75 -1.00; N 0.00 -2.53 0.48; N 0.00 2.62 0.64; N -1.55 -0.11 -2.53; N 1.55 -0.11 -2.53; Ta 1.49 -1.70 1.96; Ta -1.49 -1.70 1.96; Ta 2.91 0.86 -0.96; Ta -2.91 0.86 -0.96"}, "path": {"about": "Energies here are r²SCAN's with the quicker settings, over form A, which is the lowest with the final ones. These hops can be repeated without end, and each round advances the guest by 2.94 Å along [0 1 0] on average.", "forms": {"A": {"energy, eV": 0.0, "form": "The guest lies off the sites, 1.69 Å from the nearest."}, "B": {"energy, eV": 1.01, "form": "The guest lies off the sites, 0.73 Å from the nearest. Empty or shared sites: Ta (0.7 Å from the guest), Ta (3.6 Å from the guest). An atom of Ta (2.2 Å from the guest) lies off the sites, 2.0 Å from an atom of N. An atom of Ta (4.6 Å from the guest) lies off the sites, 1.93 Å from an atom of N."}}, "hops": [{"from": "A", "to": "B", "in which": "the guest moves 1.85 Å and an atom of Ta moves 1.41 Å", "top, eV": 2.78}, {"from": "B", "to": "A", "in which": "the guest moves 1.85 Å and an atom of Ta moves 1.41 Å", "top, eV": 2.78}]}, "run_times": ["r²SCAN relaxation of the perfect supercell, in our DFT code (128 atoms): 56 s on 16 vCPUs (AMD EPYC).", "r²SCAN single points at the full cutoff, on the fine mesh with a search for lower electronic states, and on the coarse mesh, in our DFT code, 4 runs (128 to 129 atoms): 532 to 974 s each on 16 vCPUs (AMD EPYC).", "single points in PBEsol, RPBE, optB86b-vdW, in our DFT code, 2 runs (128 to 129 atoms): 117 to 892 s each on 8 vCPUs (AMD EPYC).", "relaxations of a reference crystal or molecule in each functional, in our DFT code, 8 runs (1 to 4 atoms): 4 to 23 s each on 8 vCPUs (AMD EPYC).", "a search for forms and paths with the learned potential PET-OMat-S 1.0, which only proposes structures (129 atoms): 1,746 s on 8 vCPUs (AMD EPYC).", "a stretch of the search for the lowest path, which is many r²SCAN relaxations and elastic bands, in our DFT code, 3 runs (129 atoms): 2,099 to 2,839 s each on 16 vCPUs (AMD EPYC).", "r²SCAN single points at the full cutoff, on the fine mesh with a search for lower electronic states, and on the coarse mesh, in our DFT code (129 atoms): 371 s on 32 vCPUs (AMD EPYC).", "single points in HSE06, in our DFT code (129 atoms): 62 s on one H200."]}